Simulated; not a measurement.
{"formula": "MnAl10", "space_group": "Fd-3m", "property": "magnetic ordering temperature, exchange couplings and magnons", "method": {"name": "r²SCAN linear response, with a classical Monte Carlo", "program": "The DFT code and UppASD 6.0.2"}, "notes": ["The spins are turned slightly, with all the electrons free to relax, and the energy is mapped on E = −Σ J e·e over pairs of unit vectors, so a positive J favours parallel spins.", "The Curie–Weiss temperature is much rougher than an ordering temperature, and can have the wrong sign where couplings compete.", "A coupling's neighbours are the number of such pairs that an atom of its first site has, on average.", "The remaining notes are on the crystal's structure and ground state.", "r²SCAN can give a metal moments that are too large, or that the real one lacks, and can choose the wrong order."], "caution": "Some of these results are doubtful; see the notes after them.", "structure": {"origin_choice": 2, "cell": {"a": 14.267}, "sites": [["Mn", "16c", 0, 0, 0], ["Al", "16d", 0.5, 0.5, 0.5], ["Al", "48f", 0.2628, 0.125, 0.125], ["Al", "96g", 0.0594, 0.0594, 0.8237]], "relaxed_in": "r²SCAN", "starting_structure": "a guess, made by putting other elements into another crystal's structure, and relaxing or resizing it with learned potentials"}, "values": {"curie_temperature_K": 502, "mean_field_temperature_K": 664, "curie_weiss_temperature_K": 664, "model_keeps_the_order": true, "magnon_bandwidth_meV": 244, "mean_spins_with_what_they_induce_μB": {"Mn": 1.98}, "chief_couplings": [{"pair": "Mn–Mn", "distance_Å": 5.04, "neighbours": 6, "J_meV": 26.1}, {"pair": "Mn–Mn", "distance_Å": 8.74, "neighbours": 12, "J_meV": -1.8}, {"pair": "Mn–Mn", "distance_Å": 10.09, "neighbours": 6, "J_meV": -1.5}, {"pair": "Mn–Mn", "distance_Å": 10.09, "neighbours": 6, "J_meV": 1.3}, {"pair": "Mn–Mn", "distance_Å": 11.28, "neighbours": 12, "J_meV": 1.6}, {"pair": "Mn–Mn", "distance_Å": 13.35, "neighbours": 24, "J_meV": 1.3}]}, "ground_state": {"method": "r²SCAN", "program": "dft", "energy_above_hull_meV_per_atom": 59, "magnetic_order": "ferromagnetic"}, "notes_on_the_results": {"notes": ["In this calculation it is a metal.", "All of one atom's couplings add up to: Mn +172 meV. The model fades them out between 12 and 24 Å, and each sum is of the faded ones, though the chief couplings are given whole.", "In the model this order is stable against every small turn, so no spiral, canting or other order lies lower.", "The magnons are from linear spin-wave theory without anisotropy, and the stiffness D of ħω = Dq² is 1340 meV Å². That is an exchange stiffness A of 5.9 pJ/m. But the long waves depend too much on distant couplings for that to be given as a value. The higher magnons would be broadened by the electrons' spin flips.", "The response is on a k-mesh of 125 points, with a smearing of 0.1 eV.", "A metal's distant couplings converge slowly. In our test on 142 metals of up to 16 atoms, by the force theorem, a k-mesh 1.5 times as fine, with the couplings faded out by 36 Å, changed the mean-field temperature by a median 1%. It changed those stiffnesses and magnon speeds that we would give as values by a median 3%, and one in ten by over 14%, and it reversed the order's stability against small turns in 9 of the metals."]}, "run_times": {"this_property": ["r²SCAN single point (44 atoms, 3×3×3 k-mesh, spin-polarised, light settings): 10 s on 16 vCPUs (AMD EPYC).", "r²SCAN single point with exchange couplings (44 atoms, 5×5×5 k-mesh, spin-polarised): 6.6 min on 16 vCPUs (Intel Xeon).", "UppASD, classical Heisenberg Monte Carlo temperature scan with the model's ground state and spin waves (4 spins and 612 couplings per cell, supercells of some thousands of spins): 2.8 min on 2 vCPUs (AMD EPYC).", "Together these used 1.9 vCPU-hours."]}}